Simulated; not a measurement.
{"title": "Diffusion of B through Ti, as an interstitial", "series": ["B in elemental metals, between the sites", "Light impurities in Ti, between the sites"], "method": "Plane-wave PAW DFT in VASP 6.6.1, in a neutral periodic cell of the ideal crystal, of fixed size, with no spin–orbit coupling. The supercells have no spin, though PBEsol tested the guest's main structures for a moment. The learned potentials PET-OMat-S 1.0 and PET-MAD-S 1.6 proposed structures and shaped the optimiser's steps, and give none of the values. r²SCAN relaxed them with quicker settings: a coarse 2×2×2 k-mesh, a smearing of 0.2 eV, a cutoff of 400 eV, and softer PAW datasets, some with fewer semicore shells. Those also gave the guest's force constants, by central differences with the host held still. Its final energies are single points at 500 eV, with the recommended or harder datasets, on a 5×5×4 mesh in the coarse mesh's density (Harris's energy), extrapolated from a smearing of 0.1 eV to none. For those each structure was given any symmetry that it had within 0.1 Å, and stretched to those datasets' lattice, which was relaxed at 800 eV. r²SCAN+rVV10, PBEsol and RPBE gave single points at those structures on the coarse mesh, stretched to each one's own lattice (for r²SCAN+rVV10 only to first order, by the pressure), and take r²SCAN's correction for the mesh and its force constants. Each relaxed its own gases and elements.", "search": "Between them the potentials found 4 forms and tried 48 paths. r²SCAN's runs on those that could matter numbered 9 for single points, 2 for relaxations and 2 for searches for saddles. Each new saddle that converged was followed down to its ends. Twenty random cases were searched again, harder and from another seed but with the same potentials. They gave no path that was over 0.02 eV (1%) lower. The guest may push out a host atom that stays near, but the crystal has no other defect. In a real film, grain boundaries are often much faster than the lattice.", "definitions": "A migration barrier is the highest saddle of the lowest path found on which the guest can travel without end in those directions, over its lowest form. Directions are on the conventional cell's three axes. The diffusivity is a lone interstitial's, from harmonic transition-state theory for each hop found, summed over the crystal's network of them. It counts only the guest's own vibrations, and leaves out the host's, tunnelling, recrossing, expansion, melting and changes of phase. The theory fails where a barrier is under a few kT, and an error of 0.1 eV is 0.75 decades at 400 °C. The activation energy and D₀ are those of the tangent to ln D against 1/kT. The permeability is the interstitials' steady flux times a film's thickness, with 1 bar of each named gas on one side and no guest on the other. It assumes a dilute solution, surfaces in equilibrium with the gases, and that no compound of the guest forms, so under a reactive gas it's only a coefficient, to be scaled down to the guest's real activity. A relaxation volume is the defect's swelling of the crystal at a fixed shape: the rise in the cell's pressure times its volume, over the bulk modulus for an even scaling of the perfect crystal. A free crystal's can differ much where the crystal is anisotropic or its atoms shift under pressure, and a small one even in sign. The strain energy is roughly what the even swelling would release, and hasn't been taken off.", "known_errors": "The main method was set against measurements of B, C, N or O in metals, few of which are the metals of chips: 17 activation energies were off by 11% on average (0.16 eV, at worst 0.59, and 8 too high), and their changes between hosts by 43%, with the right sign in 26 of the 27 large ones; 14 diffusivities were off by 1.3 decades on average (at worst 2.8, and 2 too high). That missed our marks for the diffusivities. Any other quantity here is unchecked. In tests, a still finer mesh moved barriers by up to 0.04 eV (3%) in eight cases, harder datasets at 600 eV by up to 0.01 eV (1%) in six, and a self-consistent density by as much in five. The fine mesh's own correction can be 0.2 eV (about 10%), so the path that the coarse one chose may not be quite the lowest. The cell's size wasn't tested. Relaxation volumes come from the coarse mesh, and were up to 12% off for five interstitials, and probably about 20% for copper's vacancy, though one doubtful test gave 50%. A hop that seemed to lie well under the highest had only one single point, which can miss its top.", "host": {"name": "Ti", "structure": "hexagonal close-packed", "space_group": "P6_3/mmc (194)", "r²SCAN lattice constants, Å": [2.939, 2.939, 4.644], "r²SCAN bulk modulus, under a uniform stretch with no relaxation, GPa": 117, "supercell": "96 sites, about 12 Å or more from their images"}, "traps": "In r²SCAN, a vacancy binds this guest by 1.07 eV. Such traps lower the effective diffusivity, but not the steady permeation by interstitials.", "values": {"migration barrier within the (0 0 1) plane, eV": {"static": {"r²SCAN": 1.28, "r²SCAN+rVV10": 1.27, "PBEsol": 1.06, "RPBE": 1.22}, "with zero-point energies": {"r²SCAN": 1.24, "r²SCAN+rVV10": 1.24, "PBEsol": 1.03, "RPBE": 1.19}}, "migration barrier in all three dimensions, eV": {"static": {"r²SCAN": 1.43, "r²SCAN+rVV10": 1.43, "PBEsol": 1.24, "RPBE": 1.39}, "with zero-point energies": {"r²SCAN": 1.39, "r²SCAN+rVV10": 1.39, "PBEsol": 1.2, "RPBE": 1.35}}, "agreement": "r²SCAN, r²SCAN+rVV10, PBEsol and RPBE put the lowest static barrier from 1.06 to 1.28 eV, a spread of 17% of r²SCAN's value.", "diffusivity in the fastest direction": {"direction, in r²SCAN at 400 °C": "within the (0 0 1) plane", "log₁₀ D, with D in m²/s": {"100 °C": {"r²SCAN": -22.8, "r²SCAN+rVV10": -22.8, "PBEsol": -19.9, "RPBE": -22.1}, "400 °C": {"r²SCAN": -15.2, "r²SCAN+rVV10": -15.2, "PBEsol": -13.6, "RPBE": -14.8}, "800 °C": {"r²SCAN": -11.6, "r²SCAN+rVV10": -11.6, "PBEsol": -10.6, "RPBE": -11.4}}, "activation energy at 400 °C, eV": {"r²SCAN": 1.27, "r²SCAN+rVV10": 1.27, "PBEsol": 1.06, "RPBE": 1.21}, "log₁₀ D₀ at 400 °C, with D₀ in m²/s": {"r²SCAN": -5.7, "r²SCAN+rVV10": -5.7, "PBEsol": -5.7, "RPBE": -5.7}}, "diffusivity in the slowest direction": {"direction, in r²SCAN at 400 °C": "along [0 0 1]", "log₁₀ D, with D in m²/s": {"100 °C": {"r²SCAN": -24.8, "r²SCAN+rVV10": -24.7, "PBEsol": -22.1, "RPBE": -24.1}, "400 °C": {"r²SCAN": -16.2, "r²SCAN+rVV10": -16.2, "PBEsol": -14.7, "RPBE": -15.9}, "800 °C": {"r²SCAN": -12.2, "r²SCAN+rVV10": -12.2, "PBEsol": -11.3, "RPBE": -12.0}}, "activation energy at 400 °C, eV": {"r²SCAN": 1.42, "r²SCAN+rVV10": 1.42, "PBEsol": 1.23, "RPBE": 1.38}, "log₁₀ D₀ at 400 °C, with D₀ in m²/s": {"r²SCAN": -5.5, "r²SCAN+rVV10": -5.5, "PBEsol": -5.5, "RPBE": -5.5}}, "log₁₀ of the permeability in the fastest direction, in atoms m⁻¹ s⁻¹": {"under B₂H₆ and H₂": {"100 °C": {"r²SCAN": 17.6, "r²SCAN+rVV10": 18.6, "PBEsol": 18.4, "RPBE": 16.9}, "400 °C": {"r²SCAN": 22.3, "r²SCAN+rVV10": 22.9, "PBEsol": 22.7, "RPBE": 22.0}, "800 °C": {"r²SCAN": 24.7, "r²SCAN+rVV10": 25.0, "PBEsol": 24.9, "RPBE": 24.4}}}}, "the lowest form, in r²SCAN": {"form": "The guest lies 2.05 Å from the nearest site, which is one of Ti.", "guest's nearest atoms' distances, Å": {"Ti": [2.16, 2.16, 2.16, 2.16, 2.16, 2.16]}, "guest's Bader charge, e": -2.1, "guest's Bader volume, Å³": 15.0, "quanta of the guest's vibrations, meV": [69, 69, 74], "relaxation volume, Å³": 11.0, "strain energy of the fixed cell, eV": 0.03, "atoms around the guest (x y z from it, Å)": "Ti 0.00 1.74 -1.27; Ti -1.51 -0.87 -1.27; Ti 1.51 -0.87 -1.27; Ti -1.51 0.87 1.27; Ti 1.51 0.87 1.27; Ti 0.00 -1.74 1.27; Ti -2.94 1.70 -1.18; Ti 2.94 1.70 -1.18"}, "the highest saddle for travel within the (0 0 1) plane, in r²SCAN": {"on a hop in which": "the guest moves 2.94 Å", "form": "The guest lies 1.44 Å from the nearest site, which is one of Ti.", "guest's nearest atoms' distances, Å": {"Ti": [2.11, 2.11, 2.3, 2.3, 2.3, 2.3]}, "guest's Bader charge, e": -2.14, "guest's Bader volume, Å³": 16.2, "quanta of the guest's vibrations across the path, meV": [63, 81], "relaxation volume, Å³": 10.3, "strain energy of the fixed cell, eV": 0.02, "atoms around the guest (x y z from it, Å)": "Ti -1.11 0.64 -1.68; Ti 1.11 -0.64 1.68; Ti 0.63 -1.97 -1.00; Ti 2.02 0.44 -1.00; Ti -0.63 1.97 1.00; Ti -2.02 -0.44 1.00; Ti 0.69 3.00 -1.20; Ti -2.25 -2.10 -1.20; Ti 2.25 2.10 1.20; Ti -0.69 -3.00 1.20"}, "the highest saddle for travel in all three dimensions, in r²SCAN": {"on a hop in which": "the guest moves 2.32 Å", "form": "The guest lies 1.47 Å from the nearest site, which is one of Ti.", "guest's nearest atoms' distances, Å": {"Ti": [2.08, 2.08, 2.28, 2.34, 2.34, 2.38]}, "guest's Bader charge, e": -2.0, "guest's Bader volume, Å³": 15.8, "quanta of the guest's vibrations across the path, meV": [52, 85], "relaxation volume, Å³": 10.4, "strain energy of the fixed cell, eV": 0.02, "atoms around the guest (x y z from it, Å)": "Ti 1.04 1.80 0.00; Ti -1.04 -1.80 0.00; Ti 1.97 -1.14 0.00; Ti -0.69 0.40 2.20; Ti -0.69 0.40 -2.20; Ti -2.06 1.19 0.00; Ti 2.20 0.50 2.31; Ti 0.66 -2.15 2.31; Ti 2.20 0.50 -2.31; Ti 0.66 -2.15 -2.31"}, "path": {"about": "These hops can be repeated without end, with any steps between forms that differ by under 0.35 Å, which are taken to have no barrier and aren't listed. Energies here are r²SCAN's with the quicker settings, which can be 0.1 eV or more off, over form A, which is the lowest. A form with no energy wasn't fully relaxed in DFT, and its shape may be a learned potential's.", "forms": {"A": {"energy, eV": 0.0, "form": "The guest lies 2.05 Å from the nearest site, which is one of Ti.", "guest's nearest atoms' distances, Å": {"Ti": [2.16, 2.16, 2.16, 2.16, 2.16, 2.16]}}}, "hops": [{"from": "A", "to": "A", "in which": "the guest moves 2.94 Å", "top, eV": 1.16}]}, "run_times": ["a perfect crystal, relaxed in r²SCAN in VASP, 4 runs (2 to 12 atoms): 49 to 417 s each on 32 vCPUs (AMD EPYC, Intel Xeon).", "a perfect crystal, relaxed in PBEsol in VASP, 3 runs (2 to 12 atoms): 106 to 209 s each on 32 vCPUs (AMD EPYC, Intel Xeon).", "a perfect crystal, relaxed in RPBE in VASP, 3 runs (2 to 12 atoms): 98 to 324 s each on 32 vCPUs (AMD EPYC, Intel Xeon).", "a perfect crystal, relaxed in r²SCAN+rVV10 in VASP, 3 runs (2 to 12 atoms): 206 to 400 s each on 32 vCPUs (AMD EPYC, Intel Xeon).", "a reference gas, relaxed in r²SCAN in VASP, with its vibrations, 2 runs (2 to 8 atoms): 197 to 926 s each on 16 vCPUs (AMD EPYC).", "a reference gas, relaxed in PBEsol in VASP, with its vibrations, 2 runs (2 to 8 atoms): 195 to 347 s each on 16 vCPUs (AMD EPYC).", "a reference gas, relaxed in RPBE in VASP, with its vibrations, 2 runs (2 to 8 atoms): 90 to 338 s each on 16 vCPUs (AMD EPYC).", "a reference gas, relaxed in r²SCAN+rVV10 in VASP, with its vibrations, 2 runs (2 to 8 atoms): 550 to 2,376 s each on 16 vCPUs (AMD EPYC).", "single points in r²SCAN and r²SCAN+rVV10 in VASP, with Bader charges by critic2, and r²SCAN's levels on the fine mesh, 4 runs (96 to 97 atoms): 5,338 to 9,834 s each on 32 vCPUs (AMD EPYC).", "a PBEsol single point in VASP, on the coarse mesh, 4 runs (96 to 97 atoms): 1,067 to 1,500 s each on 16 vCPUs (AMD EPYC).", "a RPBE single point in VASP, on the coarse mesh, 4 runs (96 to 97 atoms): 1,204 to 1,714 s each on 16 vCPUs (AMD EPYC).", "a search for forms and paths with the learned potential PET-OMat-S 1.0, which only proposes structures (97 atoms): 286 s on 8 vCPUs (AMD EPYC).", "a search for forms and paths with the learned potential PET-MAD-S 1.6, which only proposes structures (97 atoms): 563 s on 8 vCPUs (AMD EPYC).", "the choice of the next runs, with any further paths from the learned potential PET-OMat-S 1.0, 4 runs: 2 to 3 s each on 4 vCPUs (AMD EPYC, Intel Xeon).", "a r²SCAN single point in VASP, to screen a proposed structure, 9 runs (97 atoms): 818 to 2,342 s each on 16 vCPUs (AMD EPYC, Intel Xeon).", "a r²SCAN relaxation in VASP, with the guest's force constants, 2 runs (97 atoms): 2,753 to 5,244 s each on 32 vCPUs (Intel Xeon).", "a r²SCAN search for a saddle in VASP, with the guest's force constants and a descent to its ends, 2 runs (97 atoms): 4,911 to 13,780 s each on 32 vCPUs (AMD EPYC).", "PBEsol single points in VASP, with and without spin, 2 runs (97 atoms): 2,177 to 2,639 s each on 16 vCPUs (AMD EPYC)."]}